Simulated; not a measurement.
{"formula": "SrMg2(AsO4)2", "space_group": "P-1", "property": "band gap", "method": {"name": "HSE06, without phonons or spin–orbit coupling, but for the values that name the coupling", "program": "dft"}, "notes": ["HSE06's band edges were sought on its k-mesh, at points where the ground state's bands lie at or near their edges, and where its own levels pointed to a narrower gap. So a place that symmetry doesn't fix is usually taken from those bands, and is only rough.", "Coordinates of k are in the reciprocal axes of the conventional cell."], "structure": {"cell": {"a": 5.64, "b": 7.094, "c": 9.41, "alpha": 111.51, "beta": 100.95, "gamma": 98.58}, "sites": [["Sr", "2i", 0.2487, 0.2, 0.447], ["Mg", "2i", 0.1358, 0.8567, 0.0582], ["Mg", "2i", 0.4812, 0.3876, 0.1606], ["As", "2i", 0.103, 0.5779, 0.2579], ["As", "2i", 0.3455, 0.0238, 0.8019], ["O", "2i", 0.105, 0.9461, 0.8685], ["O", "2i", 0.1218, 0.399, 0.0833], ["O", "2i", 0.1562, 0.8178, 0.2614], ["O", "2i", 0.1706, 0.475, 0.7004], ["O", "2i", 0.2385, 0.9913, 0.6152], ["O", "2i", 0.3472, 0.5448, 0.3758], ["O", "2i", 0.4383, 0.1215, 0.1931], ["O", "2i", 0.4782, 0.7379, 0.0623]], "relaxed_in": "r²SCAN", "starting_structure": "a guess, made by putting other elements into another crystal's structure, and relaxing or resizing it with learned potentials"}, "values": {"band_gap_eV": 5.66, "gap_type": "indirect, but nearly direct", "valence_top_at": "near k = (0.16, 0, −0.52)", "conduction_bottom_at": "Γ", "least_direct_gap_eV": 5.67, "least_direct_gap_at": "Γ", "band_gap_with_spin_orbit_eV": 5.66}, "ground_state": {"method": "r²SCAN", "program": "dft", "energy_above_hull_meV_per_atom": 0, "band_gap_eV": 4.46, "magnetic_order": "none"}, "notes_on_the_results": {"notes": ["Spin–orbit coupling doesn't change the gap in r²SCAN on this structure, and so is taken not to change HSE06's."], "on_the_method": {"known_error": "In our tests on crystals other than halides to which it gave 4 to 6 eV, HSE06 missed 14 measured band gaps by 0.4 eV on average, nearly always too narrow, and 28 edges of absorption by as much, either way."}}, "run_times": {"this_property": ["HSE06 single point with band energies (26 atoms, 20 k-points, bands at 8 k-points): 39 s on 16 vCPUs (AMD EPYC).", "r²SCAN+SOC single point with band energies (26 atoms, 36 k-points, with a search for the band edges over many further k-points): 30 s on 16 vCPUs (AMD EPYC).", "Together these used 18 vCPU-minutes.", "Of these, the runs added for a study of the band edges with spin–orbit coupling (methods run: r²SCAN+SOC) used 8.0 vCPU-minutes.", "A calculation may also rest on runs that weren't added for it."]}}